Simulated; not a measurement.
{"film": "amorphous In–Zn oxide (In:Zn = 1:1)", "defect": "one H in an oxygen vacancy", "series": "Single H atoms in oxygen vacancies in amorphous In–Zn oxide (In:Zn = 1:1), from site to site", "method": "Plane-wave PAW DFT in our DFT code, at the one k-point (¼, ¼, ¼) and at the film's own fixed lattice. r²SCAN found the structures, with the middle of a smooth cutoff at 330 eV in the searches and then at 540 eV. HSE06, DD-PBE0 and HISS are single points at those structures, at 510 eV. DD-PBE0 has 1/ε∞ = 0.248 of exact exchange, by the film's calculated ε∞, and HISS is a double range-separated hybrid. An even number of electrons was relaxed without spin, and then tested for a lower magnetic state in r²SCAN, but in the hybrids only at saddles with a narrow gap. \"HSE06, relaxed\" is no single point, but has each structure converged again in HSE06. At each charge DFT relaxed starting structures about the site, and for a full shell that stayed there a learned potential proposed more. The lowest form at the site was taken, which needn't be the lowest in the cell. Where hops were searched, it then settled, step by step, into any lower minimum that it reaches with its electrons kept, either over less than 0.2 eV or, if that minimum is no hop away, by a way no higher than its lowest hop. Values are for the settled form unless they say otherwise. Only forms with the H on metal were searched, and a hydroxyl beside trapped electrons may lie lower. Further electrons count as the defect's if a metal within 4.2 Å of the H has a good share of them, so their trap may be a new bond beside it. Some starts at −1 moved metals or an O by 1 to 3 Å to make room for one, and how fast such a form arises is unknown. The learned potential followed up only the first round of those starts, and only where that gave a new or lower form. A hop moves an O or H by over 1.5 Å to another site, or changes what an H is bonded to. It keeps any trapped electrons at every minimum and saddle on its way, and in r²SCAN has a barrier back of at least 0.15 eV. Its barrier is r²SCAN's highest saddle over the start, with no zero-point energy or correction for images. Where it has several, those within 0.1 eV of that one were tested too, and some lower ones, as where its prefactor is large. Its rate adds the waiting time over any of them that lengthens the wait by a quarter or more in some method. An untested one may still be the slowest. A rate is along that one way, and counts no time in any minimum but the start. A hop's end may fall further. A single hop may be undone, so these aren't the activation energies of diffusion. Climbing-image nudged elastic bands (NEBs) ran towards the likeliest neighbouring minima. A saddle was sought at each hump, and any that converged was relaxed down both sides, until saddles, or NEBs with no hump, joined the two ends, or a few rounds had run. The lowest hops found are given, with each sort of end in turn. Rates are from harmonic transition-state theory with quantum modes and no thermal expansion, times Skodje and Truhlar's tunnelling factor for a parabolic barrier. A prefactor is one saddle's rate divided by exp(−barrier/kT), so it includes the zero-point energy, which the barrier leaves out. Every method's rate has r²SCAN's prefactor, in which any other mode within 15 cm⁻¹ of zero counts as 15. The modes are the whole cell's, at the lower cutoff. Structures and charges are r²SCAN's. In, Ga and Zn count as bonded to O within 2.65, 2.35 and 2.5 Å, and to H within 2.45, 2.2 and 2.25. A bond to O is broken or made if it passes that by 0.15 Å on both sides. Coordinates are in Å from the O, the vacant site, the H or the middle of two H.", "film's_making": "The film is modelled by 7 cubic, periodic and stoichiometric cells of 162 atoms, with no surface and no hydrogen of their own. A learned potential cooled each from a melt, at 10 K/ps from 1,900 to 700 K, at no pressure. 5 more of this film's cells were dropped for beginning to crystallise. r²SCAN relaxed the cells to zero pressure, though a cube keeps a shear stress of about 1 GPa, and aged them: it put a vacancy (neutral, and +2) or a proton at each O, or a hydride beside each metal atom, relaxed, undid that and relaxed again, and kept any form that was over 0.04 eV lower with no O–O or metal–metal bond. A wider search can still find lower ones. A sputtered or ALD film isn't made so, and its structure may differ.", "known_errors": "At 34 sites r²SCAN's search was repeated with twice the effort and another seed. Of their 50 lowest barriers, 37 stayed within 0.05 eV. The rest moved by a median of 24%, and three several-fold, mostly as the defect began in another form. At the full cutoff and with opposite finite differences, 12 hops' r²SCAN prefactors moved by 0.08 of a decade (root mean square; 20%), but the harmonic approximation itself wasn't tested. Converged again in cells eight times as large, in r²SCAN at the lower cutoff, 61 barriers moved by 0.10 eV (root mean square; 12% of their mean), and most where the defect rearranges the film widely. Nine more had saddles whose filled level lay over r²SCAN's conduction edge or within 0.3 eV of it, and at least four of those ionised. Even with their electrons kept at the defect, the nine fell by 25% on average (17% in HSE06 at those structures), and two by over 75%. At the same structures, 31 r²SCAN barriers differed in VASP by 0.05 eV (root mean square; 6%). Against the RPA at the same structures, 36 barriers of defects with H were on average 12% lower in r²SCAN, and 7 to 8% in HSE06 and DD-PBE0, while HISS's scattered by 12%. For 24 of bare vacancies, the root mean square difference was 5% in HSE06 and DD-PBE0, 10% in r²SCAN and 14% in HISS.", "lab_check": "We found no measured barrier or rate that is known to be this defect's, so these values are unchecked. Models of films' anneals and transistors' drift that were built on like calculations have missed their tests against measurements.", "cell": {"atoms": "In36 Zn36 O90", "side_Å": 12.78, "film's_density_g/cm³": 6.32}, "site": "cell 6, site 148 (In2Zn2), an O that was chosen at random, apart from its cell's others", "charges": [{"charge": "+1", "start": {"vacant_O_site_in_the_perfect_film": {"its_metals_(and_how_many_O_each_has)": "Zn at 1.95 Å (4 O), In at 2.07 Å (5 O), Zn at 2.08 Å (4 O), In at 2.14 Å (6 O)", "Bader_charge_e": -1.28, "electron's_potential_energy_over_the_mean_at_O_eV": -0.32}, "hydrogen_is": "H on metal", "hydrogen": [{"nearest_O_Å": 2.74, "its_metals": "Zn at 1.71 Å (3 O), In at 1.99 Å (4 O), In at 2.13 Å (5 O)", "Bader_charge_e": -0.48}]}, "search": "36 relaxations at neighbouring places, 30 NEBs and 35 saddles", "ionising": "It can give electrons to the conduction band, as it becomes a hydroxyl. In r²SCAN the lowest such way found has its top 1.68 eV over the start. That is only an upper bound, and has no rate, since the band lies well over its true edge at this k-point.", "hops": [{"hop": "from H on metal to a hydroxyl", "saddles_on_the_way": 1, "H_moves_Å": [2.83], "film's_change": {"furthest_move": "Zn by 1.06 Å", "move_over_0.5_Å": "2 Zn, 2 In and 1 O", "bonds_broken": "2 In–O and 2 Zn–O", "bonds_made": "3 In–O and 2 Zn–O"}, "saddle": {"its_unstable_mode_moves_most": "H", "hydrogen": [{"nearest_O_Å": 1.554, "its_metals": "In at 1.90 Å (4 O), Zn at 2.22 Å (3 O)", "Bader_charge_e": -0.07}], "atoms_within_3.5_Å_of_the_moving_H_xyz": "H 0.00 0.00 0.00; O -0.95 1.13 0.49; In 1.88 0.04 -0.28; Zn -1.40 -1.27 -1.16; O -1.43 0.20 -2.28; O 1.90 2.04 0.39; In -2.36 0.02 1.63; O 1.91 -0.37 2.17; O -2.46 -1.65 0.38; Zn 0.60 -2.07 2.22; In -2.30 1.92 -1.12; O -0.95 -1.03 2.90; O 2.15 0.88 -2.25; Zn 0.33 0.34 3.36; In 0.94 -3.09 -1.07; In -0.85 2.88 1.72", "imaginary_wavenumber_cm⁻¹": 1173}, "end": {"hydrogen_is": "a hydroxyl", "hydrogen": [{"nearest_O_Å": 0.997, "next_O_Å": 1.71, "between_those_O_Å": 2.69, "nearest_O's_metals": "In at 2.20 Å (5 O), In at 2.25 Å (6 O), In at 2.29 Å (6 O)", "Bader_charge_e": 0.62}], "trapped_electrons": {"of_the_highest_filled_level": "In with 4 O has 19% (and gains 0.68 e), In with 5 O has 8% (and gains 0.32 e), Zn with 3 O has 8% (and gains 0.17 e)", "closest_of_those_metals": "In–Zn at 2.84 Å, against 3.16 in the perfect film"}}, "end_over_the_start_eV": {"r²SCAN": -0.57, "HSE06": -0.68, "DD-PBE0": -0.67, "HISS": -0.5, "HSE06, relaxed": -0.67}, "barrier_eV": {"r²SCAN": 1.16, "HSE06": 1.15, "DD-PBE0": 1.16, "HISS": 1.34}, "barrier's_range_across_methods": {"eV": 0.19, "percent_of_their_mean": 16}, "zero-point_change_eV": -0.06, "rates": {"100 °C": {"prefactor_THz": 790.0, "log10_of_the_rate_per_second": {"r²SCAN": -0.8, "HSE06": -0.6, "DD-PBE0": -0.8, "HISS": -3.2}, "range_in_decades": 2.6, "H's_rate_over_D's": 3.3}, "250 °C": {"prefactor_THz": 330.0, "log10_of_the_rate_per_second": {"r²SCAN": 3.3, "HSE06": 3.4, "DD-PBE0": 3.3, "HISS": 1.6}, "range_in_decades": 1.8, "H's_rate_over_D's": 2.1}, "400 °C": {"prefactor_THz": 240.0, "log10_of_the_rate_per_second": {"r²SCAN": 5.7, "HSE06": 5.8, "DD-PBE0": 5.7, "HISS": 4.3}, "range_in_decades": 1.4, "H's_rate_over_D's": 1.7}}, "notes": ["At the saddle, relaxing in HSE06 led to another structure, with a move of 0.7 Å, so that has no value."]}, {"hop": "from H on metal to a hydroxyl", "saddles_on_the_way": 1, "H_moves_Å": [3.02], "film's_change": {"furthest_move": "Zn by 1.05 Å", "move_over_0.5_Å": "2 Zn, 2 O and 1 In", "bonds_broken": "3 In–O and 2 Zn–O", "bonds_made": "2 In–O and 3 Zn–O"}, "saddle": {"its_unstable_mode_moves_most": "H", "hydrogen": [{"nearest_O_Å": 1.398, "next_O_Å": 2.79, "between_those_O_Å": 3.31, "nearest_O's_metals": "Zn at 1.89 Å (4 O), Zn at 2.02 Å (4 O), In at 2.16 Å (5 O)", "its_metals": "Zn at 1.93 Å (3 O), In at 2.14 Å (4 O), In at 2.25 Å (5 O)", "Bader_charge_e": -0.04}], "atoms_within_3.5_Å_of_the_moving_H_xyz": "H 0.00 0.00 0.00; O -0.12 -1.27 0.58; Zn -1.28 1.13 -0.90; In 1.45 1.52 -0.40; In 0.40 -1.63 -1.49; Zn 0.07 -0.37 2.23; Zn -2.10 -1.58 0.34; O 1.44 1.27 2.03; O -2.88 0.20 -0.03; O 2.50 -1.12 -1.24; O -1.75 -1.89 -1.59; O -1.50 0.72 2.76; O -1.62 2.85 0.18; O -1.43 1.58 -2.73; O 0.60 -0.77 -3.34", "imaginary_wavenumber_cm⁻¹": 1221}, "end": {"hydrogen_is": "a hydroxyl", "hydrogen": [{"nearest_O_Å": 0.971, "next_O_Å": 2.67, "between_those_O_Å": 2.94, "nearest_O's_metals": "Zn at 2.11 Å (4 O), In at 2.37 Å (5 O), In at 2.45 Å (6 O)", "Bader_charge_e": 0.56}], "trapped_electrons": {"of_the_highest_filled_level": "Zn with 3 O has 15% (and gains 0.41 e), In with 4 O has 13% (and gains 0.48 e), In with 5 O has 8% (and gains 0.27 e)", "closest_of_those_metals": "Zn–In at 2.78 Å, against 3.31 in the perfect film"}}, "end_over_the_start_eV": {"r²SCAN": 0.14, "HSE06": 0.1, "DD-PBE0": 0.11, "HISS": 0.34, "HSE06, relaxed": 0.09}, "barrier_eV": {"r²SCAN": 1.38, "HSE06": 1.34, "DD-PBE0": 1.35, "HISS": 1.48, "HSE06, relaxed": 1.33}, "barrier's_range_across_methods": {"eV": 0.15, "percent_of_their_mean": 11}, "zero-point_change_eV": -0.04, "rates": {"100 °C": {"prefactor_THz": 110.0, "log10_of_the_rate_per_second": {"r²SCAN": -4.6, "HSE06": -4.1, "DD-PBE0": -4.2, "HISS": -5.9, "HSE06, relaxed": -3.9}, "range_in_decades": 2.0, "H's_rate_over_D's": 3.5}, "250 °C": {"prefactor_THz": 46.0, "log10_of_the_rate_per_second": {"r²SCAN": 0.4, "HSE06": 0.7, "DD-PBE0": 0.7, "HISS": -0.6, "HSE06, relaxed": 0.9}, "range_in_decades": 1.4, "H's_rate_over_D's": 2.1}, "400 °C": {"prefactor_THz": 34.0, "log10_of_the_rate_per_second": {"r²SCAN": 3.2, "HSE06": 3.5, "DD-PBE0": 3.4, "HISS": 2.5, "HSE06, relaxed": 3.6}, "range_in_decades": 1.1, "H's_rate_over_D's": 1.7}}}, {"hop": "from H on metal to a hydroxyl", "saddles_on_the_way": 1, "H_moves_Å": [2.34], "film's_change": {"furthest_move": "O by 0.85 Å", "move_over_0.5_Å": "2 O", "bonds_broken": "1 In–O and 1 Zn–O", "bonds_made": "1 In–O"}, "saddle": {"its_unstable_mode_moves_most": "H", "hydrogen": [{"nearest_O_Å": 1.415, "next_O_Å": 2.63, "between_those_O_Å": 3.24, "nearest_O's_metals": "Zn at 2.02 Å (4 O), In at 2.11 Å (5 O), In at 2.13 Å (5 O)", "its_metals": "Zn at 1.78 Å (3 O), In at 2.11 Å (5 O), In at 2.28 Å (4 O)", "Bader_charge_e": -0.07}], "atoms_within_3.5_Å_of_the_moving_H_xyz": "H 0.00 0.00 0.00; O 0.18 -0.75 -1.19; Zn -1.43 0.57 0.90; In 0.30 -2.03 0.52; In 1.36 1.18 1.40; In 0.70 1.01 -2.22; O -2.05 1.52 -0.62; O 1.61 2.04 -0.63; O 2.42 -1.52 0.52; O -1.84 -2.33 0.24; Zn -1.09 -1.32 -2.65; O -2.89 -0.38 1.88; O -1.57 2.30 2.10", "imaginary_wavenumber_cm⁻¹": 1292}, "end": {"hydrogen_is": "a hydroxyl", "hydrogen": [{"nearest_O_Å": 0.991, "next_O_Å": 1.85, "between_those_O_Å": 2.8, "nearest_O's_metals": "Zn at 2.03 Å (4 O), In at 2.15 Å (5 O), In at 2.23 Å (5 O)", "Bader_charge_e": 0.59}], "trapped_electrons": {"of_the_highest_filled_level": "Zn with 3 O has 15% (and gains 0.44 e), In with 4 O has 12% (and gains 0.43 e), In with 5 O has 7% (and gains 0.24 e)", "closest_of_those_metals": "Zn–In at 2.77 Å, against 3.31 in the perfect film"}}, "end_over_the_start_eV": {"r²SCAN": 0.29, "HSE06": 0.13, "DD-PBE0": 0.14, "HISS": 0.24}, "barrier_eV": {"r²SCAN": 1.42, "HSE06": 1.42, "DD-PBE0": 1.43, "HISS": 1.62, "HSE06, relaxed": 1.42}, "barrier's_range_across_methods": {"eV": 0.2, "percent_of_their_mean": 14}, "zero-point_change_eV": -0.05, "rates": {"100 °C": {"prefactor_THz": 130.0, "log10_of_the_rate_per_second": {"r²SCAN": -5.1, "HSE06": -5.1, "DD-PBE0": -5.2, "HISS": -7.8, "HSE06, relaxed": -5.0}, "range_in_decades": 2.7, "H's_rate_over_D's": 3.8}, "250 °C": {"prefactor_THz": 45.0, "log10_of_the_rate_per_second": {"r²SCAN": 0.0, "HSE06": 0.0, "DD-PBE0": -0.1, "HISS": -1.9, "HSE06, relaxed": 0.0}, "range_in_decades": 1.9, "H's_rate_over_D's": 2.1}, "400 °C": {"prefactor_THz": 32.0, "log10_of_the_rate_per_second": {"r²SCAN": 2.9, "HSE06": 2.9, "DD-PBE0": 2.8, "HISS": 1.4, "HSE06, relaxed": 2.9}, "range_in_decades": 1.5, "H's_rate_over_D's": 1.8}}, "notes": ["At the end, relaxing in HSE06 led to another structure, with a move of 0.6 Å, so that has no value."]}]}], "note_on_the_runs": "A run of rough relaxations has up to four, with the time of all and the steps of the longest.", "run_times": ["rough r²SCAN relaxations of a search, in our DFT code, 9 runs (162 atoms): 265 to 526 s each on 8 vCPUs (AMD EPYC).", "rough r²SCAN bands, with their saddles and descents, in our DFT code, 30 runs (162 atoms): 190 to 2,758 s each on 8 vCPUs (AMD EPYC, Intel Xeon).", "r²SCAN saddle search and single point, in our DFT code, 4 runs (162 atoms): 176 to 214 s each on 8 vCPUs (AMD EPYC).", "single points in HSE06, DD-PBE0, HISS, with the search for lower states, in our DFT code, 5 runs (162 atoms): 39 to 53 s each on one H200.", "HSE06 saddle search and single point, in our DFT code, 3 runs (162 atoms): 24 to 41 s each on one H200.", "r²SCAN relaxation and single point, in our DFT code, 3 runs (162 atoms): 145 to 211 s each on 8 vCPUs (AMD EPYC).", "single points in HSE06, DD-PBE0, HISS, with the search for lower states, in our DFT code (162 atoms): 40 s on one H100.", "HSE06 relaxation and single point, in our DFT code, 3 runs (162 atoms): 20 to 21 s each on one H200.", "the whole cell's rough r²SCAN force constants, by finite differences, in our DFT code, 4 runs (162 atoms): 152 to 156 s each on one H200."]}